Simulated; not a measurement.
{"formula": "V2RhAl2", "space_group": "I4/mmm", "property": "plasma frequency and Fermi velocity", "method": {"name": "r²SCAN", "program": "The DFT code and BoltzTraP2 26.3.1", "known_error": "In our tests on 28 metals, its plasma frequencies missed the measured ones by 13% in the median and were mostly too high, most of all in the magnets Fe and FeSn, at 1.7 and 2.6 times the measured."}, "notes": ["BoltzTraP2 interpolated the bands from 1826 irreducible k-points. The sums over the Fermi surface are at 300 K, without spin–orbit coupling. The plasma frequency is Drude's, unscreened. All electrons are taken to have one mean free path λ, which isn't calculated. Correlations that make electrons heavier are left out."], "structure": {"cell": {"a": 3.067, "c": 14.563}, "sites": [["V", "4e", 0, 0, 0.2131], ["Rh", "2a", 0, 0, 0], ["Al", "4e", 0, 0, 0.4003]], "relaxed_in": "r²SCAN", "starting_structure": "a guess, made by putting other elements into another crystal's structure, and relaxing or resizing it with learned potentials"}, "values": {"plasma_frequency_eV": 3.95, "rms_fermi_velocity_1e5_m_per_s": 3.99, "resistivity_times_mean_free_path_1e-16_ohm_m2": 13.6, "lowest_plasma_frequency_eV": 2.59, "highest_plasma_frequency_eV": 4.48, "resistivity_times_mean_free_path_along_best_axis_1e-16_ohm_m2": 10.8, "resistivity_times_mean_free_path_along_worst_axis_1e-16_ohm_m2": 28.8}, "ground_state": {"method": "r²SCAN", "program": "dft", "energy_above_hull_meV_per_atom": 54, "magnetic_order": "none"}, "notes_on_the_results": {"notes": ["The plasma frequency is 4.48 eV in the ab plane and 2.59 along c, with a root mean square of 3.95. On their own k-mesh, these sums have 0.51 states per eV and atom at the Fermi level.", "The resistivity times λ is 10.8 × 10⁻¹⁶ Ω m² in the ab plane and 28.8 along c, with a harmonic mean of 13.6."]}, "run_times": {"this_property": ["r²SCAN single point with band energies, 5 runs (5 atoms, 675 k-points): from 8 s (bands at 108 k-points) to 13 s (bands at 320 k-points) on 4 vCPUs (AMD EPYC), summing to 53 s.", "r²SCAN single point with band energies, 2 runs (5 atoms, 675 k-points): 5 s (bands at 684 k-points) and 13 s (bands at 1,826 k-points) on 16 vCPUs (AMD EPYC).", "BoltzTraP2, band interpolation and Boltzmann transport, 4 runs (5 atoms): from 7 s (5 bands, 264 irreducible k-points) to 35 s (6 bands, 1,826 irreducible k-points) on 4 vCPUs (AMD EPYC), summing to 58 s.", "Together these used 12 vCPU-minutes."]}}